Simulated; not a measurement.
{"formula": "NiRh4Ga3", "space_group": "R-3m", "property": "plasma frequency and Fermi velocity", "method": {"name": "r²SCAN", "program": "The DFT code and BoltzTraP2 26.3.1", "known_error": "In our tests on 28 metals, its plasma frequencies missed the measured ones by 13% in the median and were mostly too high, most of all in the magnets Fe and FeSn, at 1.7 and 2.6 times the measured."}, "notes": ["BoltzTraP2 interpolated the bands from 213 irreducible k-points. The sums over the Fermi surface are at 300 K, without spin–orbit coupling. The plasma frequency is Drude's, unscreened. All electrons are taken to have one mean free path λ, which isn't calculated. Correlations that make electrons heavier are left out.", "These are the figures of the magnetic order that is given, and can change much with that order.", "The remaining notes are on the crystal's structure and ground state.", "r²SCAN can give a metal moments that are too large, or that the real one lacks, and can choose the wrong order."], "caution": "The crystal's structure or ground state is in some doubt; see the notes after the results.", "values": {"plasma_frequency_eV": 3.91, "rms_fermi_velocity_1e5_m_per_s": 4.05, "resistivity_times_mean_free_path_1e-16_ohm_m2": 17.2, "lowest_plasma_frequency_eV": 3.45, "highest_plasma_frequency_eV": 4.13, "resistivity_times_mean_free_path_along_best_axis_1e-16_ohm_m2": 14.8, "resistivity_times_mean_free_path_along_worst_axis_1e-16_ohm_m2": 25.5, "spin_polarisation_of_current_percent": 53}, "structure": {"cell": {"a": 4.21, "c": 20.706}, "sites": [["Ni", "3a", 0, 0, 0], ["Rh", "6c", 0, 0, 0.1262], ["Rh", "6c", 0, 0, 0.3775], ["Ga", "3b", 0, 0, 0.5], ["Ga", "6c", 0, 0, 0.2549]], "relaxed_in": "r²SCAN", "starting_structure": "a guess, made by putting other elements into another crystal's structure, and relaxing or resizing it with learned potentials"}, "ground_state": {"method": "r²SCAN", "program": "dft", "energy_above_hull_meV_per_atom": 0, "magnetic_order": "ferromagnetic"}, "notes_on_the_results": {"notes": ["The plasma frequency is 4.13 eV in the ab plane and 3.45 along c, with a root mean square of 3.91.", "The resistivity times λ is 14.8 × 10⁻¹⁶ Ω m² in the ab plane and 25.5 along c, with a harmonic mean of 17.2.", "The mean plasma frequency is 3.42 eV for the majority spin and 1.91 eV for the minority spin, which add in squares. In these sums the two spins have 0.09 and 0.39 states per eV and atom, with root-mean-square velocities of 8.30 and 2.18 × 10⁵ m/s. With one relaxation time, the current's spin polarisation is 53%, in favour of the majority spin.", "The remaining notes are on the crystal's structure and ground state.", "Learned potentials relaxed some other structures of this formula and put them higher, and DFT didn't calculate them, so one may still be lower.", "A non-collinear magnetic order, of which none was calculated, is likely to be lower."]}, "run_times": {"this_property": ["r²SCAN single point with band energies, 3 runs (8 atoms, 864 k-points, spin-polarised): from 14 s (bands at 98 k-points) to 27 s (bands at 320 k-points) on 16 vCPUs (AMD EPYC), summing to 56 s.", "BoltzTraP2, band interpolation and Boltzmann transport, 2 runs (8 atoms, 12 bands): 16 s (213 irreducible k-points) and 18 s (98 irreducible k-points) on 4 vCPUs (AMD EPYC).", "Together these used 17 vCPU-minutes."]}}